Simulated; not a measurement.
{"formula": "GaSb4F13", "space_group": "I-4", "property": "orbital make-up of the electronic states", "method": {"name": "r²SCAN, with Löwdin's projections of the states", "program": "our DFT code", "known_error": "In our tests on 61 crystals, our DFT code and VASP agreed within 0.05 eV on a centre and 1 point on a share nine times in ten, but another choice of orbitals often changes a share by 10 to 60% of itself, and typically moves a centre by 0.1 eV, or by 0.3 for an early metal's d and 0.7 for a metal's p."}, "notes": ["Our DFT code projects the states on free atoms' orbitals, made orthogonal by Löwdin's method, and our own script averages over energy, so counts and shares are approximate.", "A shell's centre is the mean energy of the middle 80% of its filled states, over all its element's atoms, and its marks are the means around their 10% and 90% points. Its count includes its share of the bonds, so a formally empty shell has one too.", "What a shell has below the lowest energy that is counted, as in the 2s bands of N, O and F, is left out, so its count can be short.", "Energies are from the valence-band top, and states are counted down to −12 eV, or −17 for Ga 4s and Sb 5s. A shell may have gaps between its marks, so its centre is a mean and needn't be a level. Weight in a distant band can pull a mark far out, and the centre too.", "The shares of the highest filled and the lowest empty state are means over any states that are degenerate with them. Those within 0.3 eV can differ, since a flatter band nearby can outweigh that state.", "The rest of the states lies in shells that aren't named, such as most elements' outer s, or in no orbital, as between the atoms.", "These states are calculated without spin–orbit coupling, which would split Sb 5p.", "The remaining notes are on the crystal's structure and ground state.", "The gap of a halide in r²SCAN is typically 25 to 35% too narrow, by our tests."], "values": {"filled_shells": {"Ga 4s": {"electrons_per_atom": 1.9, "centre_eV": -0.87, "lower_mark_eV": -4.4, "upper_mark_eV": 0.0}, "Ga 4p": {"electrons_per_atom": 0.4, "centre_eV": -3.55, "lower_mark_eV": -4.8, "upper_mark_eV": -1.9}, "Sb 5s": {"electrons_per_atom": 1.7, "centre_eV": -4.97, "lower_mark_eV": -8.2, "upper_mark_eV": -0.4}, "Sb 5p": {"electrons_per_atom": 1.2, "centre_eV": -3.65, "lower_mark_eV": -5.1, "upper_mark_eV": -0.5}, "F 2p": {"electrons_per_atom": 5.6, "centre_eV": -3.32, "lower_mark_eV": -5.4, "upper_mark_eV": -1.9}}, "shares_within_0.3_eV_of_the_valence_band_top_percent": {"Ga 4s": 41, "F 2p": 34, "Sb 5s": 15, "Sb 5p": 8, "the rest": 2}, "shares_within_0.3_eV_of_the_conduction_band_bottom_percent": {"Sb 5p": 65, "Ga 4p": 13, "F 2p": 11, "the rest": 11}, "shares_of_the_highest_filled_state_percent": {"Ga 4s": 64, "F 2p": 25, "Sb 5p": 5, "Sb 5s": 4, "the rest": 1}, "shares_of_the_lowest_empty_state_percent": {"Sb 5p": 71, "F 2p": 11, "Ga 4p": 7, "the rest": 12}}, "structure": {"cell": {"a": 9.554, "c": 6.341}, "sites": [["Ga", "2a", 0, 0, 0], ["Sb", "8g", 0.0251, 0.2979, 0.4984], ["F", "2c", 0, 0.5, 0.25], ["F", "8g", 0.0689, 0.8508, 0.6674], ["F", "8g", 0.0847, 0.3688, 0.9005], ["F", "8g", 0.0981, 0.7693, 0.2749]], "relaxed_in": "r²SCAN", "starting_structure": "a guess, made by putting other elements into another crystal's structure, and relaxing or resizing it with learned potentials"}, "ground_state": {"method": "r²SCAN", "program": "our DFT code", "energy_above_hull_meV_per_atom": 99, "magnetic_order": "none"}, "run_times": {"this_property": ["Our DFT code, r²SCAN single point with density of states (18 atoms, 5×5×5 k-mesh, 11×11×11 k-mesh for the density of states): 61 s on 16 vCPUs (AMD EPYC)."]}}